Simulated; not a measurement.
{"subject": "Diffusion of Ge along the Σ5 (210)[001] symmetric tilt boundary of Rh (fcc)", "series": ["Solutes and the host's own atoms diffusing along the Σ5 (210)[001] symmetric tilt boundary of Rh (fcc), in which the moving element changes", "Diffusion of Ge along grain boundaries of Rh (fcc), in which the boundary changes", "Diffusion of Ge along the Σ5 (210)[001] symmetric tilt boundary of metals, in which the host changes"], "method": "Plane-wave PAW r²SCAN, at a cutoff of 450 eV, with no spin–orbit coupling, zero-point energy, tunnelling or entropy. The periodic cell has 150 sites and one defect, 8.5 Å from its images. Its size is fixed, as are the atoms at its second boundary, 13.1 Å away. The perfect crystal's cell has 108 sites, and meshes that are about as dense. A learned potential proposed the defect's forms and the hops between them, some of several atoms at once, within about 4.5 Å of the boundary. An optimiser of ours then relaxed on r²SCAN's forces the forms that might be lowest, and the forms and saddles of the lowest routes, aiming at 0.03 eV/Å, on 5 k-points and with a Gaussian smearing of 0.25 eV. Those runs had no spin. It passed by those of the host's hops that the potential, corrected by the case's DFT results, put about 0.3 eV or more under their route's top. Hops in which atoms pass from site to site in a ring round the cell were left out. Each relaxed hop was traced from end to end, in steps that move no atom by more than about 1 Å, so a short one may have no points but its ends and its top. No frequencies were calculated. Each energy is a single point on 25 k-points, with a search for lower electronic states, extrapolated from a smearing of 0.15 eV. There the program solves a few k-points and interpolates to the rest, and the search's trials take a coarser mesh. The other methods are such single points on r²SCAN's deciding structures, on 25 k-points, scaled to their own volume of Rh: PBEsol (360 eV, lengths × 0.9943) and RPBE (360 eV, lengths × 1.0142). Lengths, charges and moments are r²SCAN's. A route is a chain of hops that carries Ge on without end, at least partly along the named direction, and its migration barrier is its highest point over that defect's lowest form. A guest and its vacancy or extra atom travel together, within about half the cell's width, so routes on which they part are left out. Each activation energy counts from the lowest state in its own cell, so where the boundary binds the mover it can have a higher one than the crystal and still carry more. An activation energy adds the cost of forming that defect from the lowest state of Ge in the same cell, with the host's atoms taken from or given to the perfect crystal.", "known_errors": "In random cases without a gap, a second search, twice as hard and on another potential, changed the easiest direction's value by 0.03 eV on average (2% of the mean value), and by over 0.1 eV in 4 of 32, and the other direction's by 0.02 eV on average (1% of the mean value), and by over 0.1 eV in 3 of 32. In tests, mostly of metals' grain boundaries, a new search in a cell of about twice the area changed the easiest direction's value by 0.15 eV on average (8% of the mean value), and by over 0.1 eV in 7 of 12, and the other direction's by 0.13 eV on average (6% of the mean value), and by over 0.1 eV in 3 of 11. One ordered boundary or interface at 0 K isn't a real one, which is more disordered and has many routes.", "lab_check": "This sort missed its lab check, of activation energies in metals. Differences between guests in one metal were off by 0.41 eV, or 148% of their measured size. Differences between metals' self-diffusion were off by 0.50 eV, or 54% of their measured size. Most guests' measurements are of the triple product, which includes segregation, and were compared with the route's top over the guest in the perfect crystal. The median of three of our higher-energy boundaries stood for a polycrystal. Each was taken in its easiest direction, though a real polycrystal needs the harder ones too.", "clean_boundary": {"method": "r²SCAN", "crystal": "fcc", "sigma": 5, "disorientation_deg": 36.87, "energy_J_m2": 1.457, "excess_volume_A": 0.38, "work_of_separation_J_m2": 4.15, "roomiest_hole_radius_A": 2.2, "roomiest_hole_radius_in_the_bulk_A": 1.9, "repeat_in_coincidence_cells": 1, "found_by": "A search of 1,798 trials on interatomic potentials, ranked by the learned PET-MAD, varied the grains' slide, the boundary's number of atoms and its repeat, at the crystal's composition. r²SCAN relaxed the lowest candidates, and this is the lowest of those that ended soundly, or the simplest that ties with it."}, "in_the_perfect_crystal": [{"defect": "Ge on a site", "searched": {"PET-MAD": {"starts": 5, "forms": 1}, "r²SCAN": {"forms": 1}}, "forms": [{"form": "A", "Ge": {"neighbours_A": {"Rh": [2.68, 2.68, 2.68, 2.68, 2.68, 2.68, 2.68, 2.68, 2.68, 2.68, 2.68, 2.69]}, "next_atom_beyond_those_A": 3.8, "Voronoi_volume_A3": 13.7, "from_the_nearest_Rh_site_A": 0.0, "Bader_charge_e": 0.46}, "over_the_lowest_form_eV": {"r²SCAN": 0.0}}], "lowest_form_over_the_lowest_state_of_Ge_here_eV": {"r²SCAN": 0.0, "PBEsol": 0.0, "RPBE": 0.0}}, {"defect": "Ge in place of Rh, with one Rh vacancy", "searched": {"PET-MAD": {"starts": 20, "forms": 5, "paths": 13}, "r²SCAN": {"forms": 1, "paths": 2}}, "forms": [{"form": "A", "Ge": {"neighbours_A": {"Rh": [2.61, 2.61, 2.61, 2.61, 2.68, 2.68, 2.74, 2.74, 2.74, 2.74, 2.78]}, "next_atom_beyond_those_A": 3.7, "Voronoi_volume_A3": 14.8, "from_the_nearest_Rh_site_A": 0.11, "Bader_charge_e": 0.45}, "emptiest_Rh_site_before_it_was_emptied": {"neighbours_A": {"Rh": [2.69, 2.69, 2.69, 2.69, 2.69, 2.69, 2.69, 2.69, 2.69, 2.69, 2.69, 2.69]}, "next_atom_beyond_those_A": 3.8, "Voronoi_volume_A3": 13.7}, "nearest_atom_to_that_site_now_A": 2.58, "Ge_to_that_A": 2.58, "over_the_lowest_form_eV": {"r²SCAN": 0.0}}], "lowest_form_over_the_lowest_state_of_Ge_here_eV": {"r²SCAN": 1.6, "PBEsol": 1.81, "RPBE": 1.49}, "main_hops": [{"hop": 1, "between_forms": ["A", "A"], "atoms_that_move_A": [["Ge", 2.47]], "Ge_at_the_top": {"neighbours_A": {"Rh": [2.38, 2.38, 2.38, 2.38]}, "next_atom_beyond_those_A": 2.97, "Voronoi_volume_A3": 16.8, "Bader_charge_e": 0.61}, "top_over_its_two_ends_eV": {"r²SCAN": [0.44, 0.44]}, "top_over_the_lowest_form_eV": {"r²SCAN": 0.44}}, {"hop": 2, "between_forms": ["A", "A"], "atoms_that_move_A": [["Rh", 2.61]], "Rh_at_the_top": {"neighbours_A": {"Ge": [2.36], "Rh": [2.46, 2.48, 2.62, 2.77, 2.77]}, "next_atom_beyond_those_A": 3.12, "Voronoi_volume_A3": 17.3, "Bader_charge_e": -0.04}, "top_over_its_two_ends_eV": {"r²SCAN": [1.48, 1.48]}, "top_over_the_lowest_form_eV": {"r²SCAN": 1.48}}], "lowest_route_in_any_direction": {"hops_in_a_repeat": 4, "repeat_A": 2.69, "highest_hop": 2, "migration_barrier_eV": {"r²SCAN": 1.48, "PBEsol": 1.63, "RPBE": 1.37}}}, {"defect": "Ge as an interstitial, or on a site beside an interstitial Rh atom", "not_calculated": "The learned potential put this defect's forms, and any routes that it found, over 1 eV above another's."}], "at_the_boundary": [{"defect": "Ge on a site", "searched": {"PET-MAD": {"starts": 27, "forms": 11}, "r²SCAN": {"forms": 2}}, "forms": [{"form": "A", "Ge": {"height_A": 1.3, "neighbours_A": {"Rh": [2.35, 2.5, 2.53, 2.53, 2.6, 2.6, 2.66, 2.78, 2.94, 2.94]}, "next_atom_beyond_those_A": 3.58, "Voronoi_volume_A3": 14.1, "from_the_nearest_Rh_site_A": 0.1, "Bader_charge_e": 0.49}, "over_the_lowest_form_eV": {"r²SCAN": 0.0}}], "lowest_form_over_the_lowest_state_of_Ge_here_eV": {"r²SCAN": 0.0, "PBEsol": 0.0, "RPBE": 0.0}}, {"defect": "Ge in place of Rh, with one Rh vacancy", "searched": {"PET-MAD": {"starts": 252, "forms": 243, "paths": 552}, "r²SCAN": {"forms": 20, "paths": 12, "further_tops_looked_at": 9}}, "forms": [{"form": "A", "Ge": {"height_A": 1.29, "neighbours_A": {"Rh": [2.34, 2.49, 2.52, 2.53, 2.59, 2.6, 2.67, 2.74, 2.93, 2.95]}, "next_atom_beyond_those_A": 3.57, "Voronoi_volume_A3": 14.0, "from_the_nearest_Rh_site_A": 0.12, "Bader_charge_e": 0.5}, "emptiest_Rh_site_before_it_was_emptied": {"height_A": 1.15, "neighbours_A": {"Rh": [2.37, 2.58, 2.58, 2.6, 2.6, 2.65, 2.65, 2.78, 2.78, 2.85]}, "next_atom_beyond_those_A": 3.63, "Voronoi_volume_A3": 14.3}, "nearest_atom_to_that_site_now_A": 2.08, "Ge_to_that_A": 4.52, "over_the_lowest_form_eV": {"r²SCAN": 0.0}}, {"form": "B", "Ge": {"height_A": 1.3, "neighbours_A": {"Rh": [2.34, 2.49, 2.53, 2.53, 2.6, 2.6, 2.64, 2.78, 2.92, 2.94]}, "next_atom_beyond_those_A": 3.55, "Voronoi_volume_A3": 14.0, "from_the_nearest_Rh_site_A": 0.1, "Bader_charge_e": 0.5}, "emptiest_Rh_site_before_it_was_emptied": {"height_A": 1.15, "neighbours_A": {"Rh": [2.37, 2.58, 2.58, 2.6, 2.6, 2.65, 2.65, 2.78, 2.78, 2.85]}, "next_atom_beyond_those_A": 3.63, "Voronoi_volume_A3": 14.3}, "nearest_atom_to_that_site_now_A": 2.08, "Ge_to_that_A": 5.15, "over_the_lowest_form_eV": {"r²SCAN": 0.02}}, {"form": "C", "Ge": {"height_A": 1.31, "neighbours_A": {"Rh": [2.34, 2.47, 2.52, 2.54, 2.59, 2.62, 2.65, 2.8, 2.9, 2.92]}, "next_atom_beyond_those_A": 3.56, "Voronoi_volume_A3": 13.9, "from_the_nearest_Rh_site_A": 0.1, "Bader_charge_e": 0.49}, "emptiest_Rh_site_before_it_was_emptied": {"height_A": 1.22, "neighbours_A": {"Rh": [2.37, 2.59, 2.59, 2.6, 2.61, 2.64, 2.64, 2.79, 2.83, 2.83]}, "next_atom_beyond_those_A": 3.64, "Voronoi_volume_A3": 14.4}, "nearest_atom_to_that_site_now_A": 2.09, "Ge_to_that_A": 3.78, "over_the_lowest_form_eV": {"r²SCAN": 0.05}}, {"form": "D", "Ge": {"height_A": 1.21, "neighbours_A": {"Rh": [2.35, 2.52, 2.52, 2.54, 2.6, 2.6, 2.64, 2.85, 2.9]}, "next_atom_beyond_those_A": 3.56, "Voronoi_volume_A3": 15.2, "from_the_nearest_Rh_site_A": 0.07, "Bader_charge_e": 0.47}, "emptiest_Rh_site_before_it_was_emptied": {"height_A": 0.03, "neighbours_A": {"Rh": [2.76, 2.76, 2.77, 2.77, 2.78, 2.78, 2.79, 2.83, 2.83, 2.85, 2.86, 2.88]}, "next_atom_beyond_those_A": 3.8, "Voronoi_volume_A3": 16.2}, "nearest_atom_to_that_site_now_A": 2.76, "Ge_to_that_A": 2.81, "over_the_lowest_form_eV": {"r²SCAN": 0.6}}, {"form": "E", "Ge": {"height_A": 0.36, "neighbours_A": {"Rh": [2.26, 2.37, 2.43, 2.43, 2.47, 2.61, 2.84, 2.84]}, "next_atom_beyond_those_A": 3.25, "Voronoi_volume_A3": 14.6, "from_the_nearest_Rh_site_A": 1.99, "Bader_charge_e": 0.55}, "emptiest_Rh_site_before_it_was_emptied": {"height_A": 1.22, "neighbours_A": {"Rh": [2.37, 2.59, 2.59, 2.6, 2.61, 2.64, 2.64, 2.79, 2.83, 2.83]}, "next_atom_beyond_those_A": 3.64, "Voronoi_volume_A3": 14.4}, "nearest_atom_to_that_site_now_A": 2.13, "Ge_to_that_A": 2.13, "over_the_lowest_form_eV": {"r²SCAN": 0.67}}, {"form": "F", "Ge": {"height_A": 0.01, "neighbours_A": {"Rh": [2.55, 2.61, 2.61, 2.68, 2.68, 2.83, 2.87, 2.87, 2.91, 2.95, 2.95]}, "next_atom_beyond_those_A": 3.83, "Voronoi_volume_A3": 15.8, "from_the_nearest_Rh_site_A": 0.13, "Bader_charge_e": 0.33}, "emptiest_Rh_site_before_it_was_emptied": {"height_A": 1.15, "neighbours_A": {"Rh": [2.37, 2.58, 2.58, 2.6, 2.6, 2.65, 2.65, 2.78, 2.78, 2.85]}, "next_atom_beyond_those_A": 3.63, "Voronoi_volume_A3": 14.3}, "nearest_atom_to_that_site_now_A": 2.05, "Ge_to_that_A": 2.73, "over_the_lowest_form_eV": {"r²SCAN": 0.73}}, {"form": "G", "Ge": {"height_A": 0.0, "neighbours_A": {"Rh": [2.63, 2.68, 2.69, 2.75, 2.75, 2.76, 2.78, 2.82, 2.83, 2.86, 2.94]}, "next_atom_beyond_those_A": 3.77, "Voronoi_volume_A3": 16.1, "from_the_nearest_Rh_site_A": 0.08, "Bader_charge_e": 0.33}, "emptiest_Rh_site_before_it_was_emptied": {"height_A": 1.15, "neighbours_A": {"Rh": [2.37, 2.58, 2.58, 2.6, 2.6, 2.65, 2.65, 2.78, 2.78, 2.85]}, "next_atom_beyond_those_A": 3.63, "Voronoi_volume_A3": 14.3}, "nearest_atom_to_that_site_now_A": 2.05, "Ge_to_that_A": 2.74, "over_the_lowest_form_eV": {"r²SCAN": 0.76}}], "lowest_form_over_the_lowest_state_of_Ge_here_eV": {"r²SCAN": 1.16, "PBEsol": 1.25, "RPBE": 1.04}, "main_hops": [{"hop": 1, "between_forms": ["B", "one that isn't listed"], "atoms_that_move_A": [["Rh", 2.45], ["Rh", 2.05], ["Ge", 1.54]], "Ge_at_the_top": {"height_A": 1.23, "neighbours_A": {"Rh": [2.44, 2.45, 2.46, 2.5, 2.52]}, "next_atom_beyond_those_A": 2.88, "Voronoi_volume_A3": 15.8, "Bader_charge_e": 0.52}, "top_over_the_lowest_form_eV": {"r²SCAN": 0.95}}, {"hop": 2, "between_forms": ["C", "E"], "atoms_that_move_A": [["Ge", 2.14]], "Ge_at_the_top": {"height_A": 0.74, "neighbours_A": {"Rh": [2.27, 2.28, 2.39, 2.41, 2.62]}, "next_atom_beyond_those_A": 2.89, "Voronoi_volume_A3": 15.2, "Bader_charge_e": 0.55}, "top_over_its_two_ends_eV": {"r²SCAN": [0.98, 0.37]}, "top_over_the_lowest_form_eV": {"r²SCAN": 1.03}}, {"hop": 3, "between_forms": ["D", "G"], "atoms_that_move_A": [["Ge", 2.76]], "Ge_at_the_top": {"height_A": 0.72, "neighbours_A": {"Rh": [2.27, 2.33, 2.5, 2.55]}, "next_atom_beyond_those_A": 2.88, "Voronoi_volume_A3": 18.3, "Bader_charge_e": 0.55}, "top_over_its_two_ends_eV": {"r²SCAN": [0.6, 0.44]}, "top_over_the_lowest_form_eV": {"r²SCAN": 1.2}}, {"hop": 4, "between_forms": ["F", "G"], "atoms_that_move_A": [["Rh", 2.57], ["Rh", 2.57]], "Rh_at_the_top": {"height_A": 1.14, "neighbours_A": {"Rh": [2.48, 2.48, 2.56, 2.57, 2.59], "Ge": [2.49]}, "next_atom_beyond_those_A": 3.09, "Voronoi_volume_A3": 16.1, "Bader_charge_e": -0.06}, "top_over_its_two_ends_eV": {"r²SCAN": [0.78, 0.76]}, "top_over_the_lowest_form_eV": {"r²SCAN": 1.51}}], "lowest_route_along_[001]": {"hops_in_a_repeat": 10, "repeat_A": {"[001]": 3.8, "[1-20]": 0.0}, "highest_hop": 2, "migration_barrier_eV": {"r²SCAN": 1.03, "PBEsol": 1.13, "RPBE": 0.93}}, "lowest_route_along_[1-20]": {"hops_in_a_repeat": 9, "repeat_A": {"[001]": 1.9, "[1-20]": 4.25}, "highest_hop": 4, "migration_barrier_eV": {"r²SCAN": 1.51, "PBEsol": 1.6, "RPBE": 1.38}}}, {"defect": "Ge as an interstitial, or on a site beside an interstitial Rh atom", "searched": {"PET-MAD": {"starts": 158, "forms": 23, "paths": 239}, "r²SCAN": {"forms": 6, "paths": 9, "further_tops_looked_at": 5}}, "forms": [{"form": "A", "Ge": {"height_A": 0.06, "neighbours_A": {"Rh": [2.31, 2.31, 2.45, 2.45, 2.47, 2.47, 2.48, 2.71, 2.71]}, "next_atom_beyond_those_A": 3.14, "Voronoi_volume_A3": 12.0, "from_the_nearest_Rh_site_A": 2.09, "Bader_charge_e": 0.54}, "over_the_lowest_form_eV": {"r²SCAN": 0.0}}, {"form": "B", "Ge": {"height_A": 1.29, "neighbours_A": {"Rh": [2.4, 2.43, 2.43, 2.51, 2.54, 2.59, 2.7, 2.77, 2.9]}, "next_atom_beyond_those_A": 3.11, "Voronoi_volume_A3": 13.8, "from_the_nearest_Rh_site_A": 0.27, "Bader_charge_e": 0.52}, "Rh_atom_farthest_off_a_site": {"height_A": 0.22, "neighbours_A": {"Rh": [2.34, 2.44, 2.51, 2.52, 2.56, 2.57, 2.71, 2.79, 2.85], "Ge": [2.43]}, "next_atom_beyond_those_A": 3.33, "Voronoi_volume_A3": 12.6, "from_the_nearest_Rh_site_A": 1.99}, "Ge_to_that_A": 2.43, "host_atoms_well_off_their_sites": 1, "over_the_lowest_form_eV": {"r²SCAN": 0.55}}, {"form": "C", "Ge": {"height_A": 0.03, "neighbours_A": {"Rh": [2.35, 2.35, 2.38, 2.38, 2.41, 2.41]}, "next_atom_beyond_those_A": 3.34, "Voronoi_volume_A3": 14.3, "from_the_nearest_Rh_site_A": 1.88, "Bader_charge_e": 0.62}, "host_atoms_well_off_their_sites": 2, "over_the_lowest_form_eV": {"r²SCAN": 0.81}}, {"form": "D", "Ge": {"height_A": 0.05, "neighbours_A": {"Rh": [2.29, 2.29, 2.43, 2.5, 2.5, 2.51, 2.51, 2.67, 2.67]}, "next_atom_beyond_those_A": 3.19, "Voronoi_volume_A3": 12.2, "from_the_nearest_Rh_site_A": 2.06, "Bader_charge_e": 0.55}, "host_atoms_well_off_their_sites": 2, "over_the_lowest_form_eV": {"r²SCAN": 1.22}}], "lowest_form_over_the_lowest_state_of_Ge_here_eV": {"r²SCAN": 0.58, "PBEsol": 0.61, "RPBE": 0.51}, "main_hops": [{"hop": 1, "between_forms": ["A", "B"], "atoms_that_move_A": [["Ge", 2.18], ["Rh", 2.1]], "Ge_at_the_top": {"height_A": 0.49, "neighbours_A": {"Rh": [2.3, 2.36, 2.43, 2.56, 2.62, 2.62, 2.65, 2.65]}, "next_atom_beyond_those_A": 3.06, "Voronoi_volume_A3": 13.6, "Bader_charge_e": 0.52}, "top_over_its_two_ends_eV": {"r²SCAN": [1.08, 0.53]}, "top_over_the_lowest_form_eV": {"r²SCAN": 1.08}}, {"hop": 2, "between_forms": ["B", "B"], "atoms_that_move_A": [["Rh", 2.27], ["Rh", 2.27]], "Rh_at_the_top": {"height_A": 0.32, "neighbours_A": {"Ge": [2.37], "Rh": [2.41, 2.45, 2.54, 2.66, 2.67, 2.7, 2.79, 3.0]}, "next_atom_beyond_those_A": 3.3, "Voronoi_volume_A3": 14.3, "Bader_charge_e": -0.1}, "top_over_its_two_ends_eV": {"r²SCAN": [0.55, 0.55]}, "top_over_the_lowest_form_eV": {"r²SCAN": 1.1}}, {"hop": 3, "between_forms": ["D", "C"], "atoms_that_move_A": [["Ge", 1.97]], "Ge_at_the_top": {"height_A": 0.04, "neighbours_A": {"Rh": [2.23, 2.23, 2.43, 2.44]}, "next_atom_beyond_those_A": 2.81, "Voronoi_volume_A3": 13.9, "Bader_charge_e": 0.59}, "top_over_its_two_ends_eV": {"r²SCAN": [0.34, 0.75]}, "top_over_the_lowest_form_eV": {"r²SCAN": 1.55}}, {"hop": 4, "between_forms": ["D", "A"], "atoms_that_move_A": [["Rh", 1.73], ["Rh", 1.67]], "Rh_at_the_top": {"height_A": 0.82, "neighbours_A": {"Rh": [2.35, 2.48, 2.5, 2.57, 2.7, 2.71, 2.88]}, "next_atom_beyond_those_A": 3.19, "Voronoi_volume_A3": 16.3, "Bader_charge_e": 0.04}, "top_over_its_two_ends_eV": {"r²SCAN": [0.44, 1.65]}, "top_over_the_lowest_form_eV": {"r²SCAN": 1.65}}], "lowest_route_along_[001]": {"hops_in_a_repeat": 3, "repeat_A": {"[001]": 3.8, "[1-20]": 0.0}, "highest_hop": 2, "migration_barrier_eV": {"r²SCAN": 1.1, "PBEsol": 1.23, "RPBE": 1.04}}, "lowest_route_along_[1-20]": {"hops_in_a_repeat": 4, "repeat_A": {"[001]": 1.9, "[1-20]": 4.25}, "highest_hop": 4, "migration_barrier_eV": {"r²SCAN": 1.65, "PBEsol": 1.84, "RPBE": 1.53}}}], "result": {"in the perfect crystal": {"carried_in_r²SCAN_by": "Ge in place of Rh, with one Rh vacancy", "activation_energy_eV": {"r²SCAN": 3.08, "PBEsol": 3.45, "RPBE": 2.86}}, "along [001]": {"carried_in_r²SCAN_by": "Ge as an interstitial, or on a site beside an interstitial Rh atom", "activation_energy_eV": {"r²SCAN": 1.67, "PBEsol": 1.84, "RPBE": 1.55}}, "along [1-20]": {"carried_in_r²SCAN_by": "Ge as an interstitial, or on a site beside an interstitial Rh atom", "activation_energy_eV": {"r²SCAN": 2.23, "PBEsol": 2.45, "RPBE": 2.04}}, "segregation_energy_eV_negative_if_bound": {"r²SCAN": -0.84, "PBEsol": -0.87, "RPBE": -0.77}, "easiest_top_over_the_lowest_state_in_the_perfect_crystal_eV": {"r²SCAN": 0.84, "PBEsol": 0.97, "RPBE": 0.77}, "easiest_direction_less_the_perfect_crystal_eV": {"r²SCAN": -1.41, "PBEsol": -1.6, "RPBE": -1.31}, "agreement": "The methods agree on the sign. In r²SCAN, PBEsol and RPBE the activation energy is lower along the boundary. They span 0.29 eV, or 18% of the largest.", "with_the_segregation_energy_counted": {"about": "That difference plus the segregation energy is the change in the activation energy of the flux of Ge, while it's dilute and in equilibrium with the perfect crystal. A strongly bound one soon fills its sites, and then gains less.", "easiest_direction_less_the_perfect_crystal_eV": {"r²SCAN": -2.24, "PBEsol": -2.47, "RPBE": -2.09}, "agreement": "The methods agree on the sign. In r²SCAN, PBEsol and RPBE that flux has a lower activation energy along the boundary. They span 0.38 eV, or 15% of the largest."}, "log10_rates": {"about": "The common logarithm of (kT/h) exp(−E/kT), per second, with that activation energy as E. The prefactor is assumed, and entropies and correlation are left out, so it may be off by a few powers of ten.", "at_100_C": {"easiest direction": {"r²SCAN": -9.7, "PBEsol": -12.0, "RPBE": -8.0, "spread": 4.0}, "perfect crystal": {"r²SCAN": -28.7, "PBEsol": -33.7, "RPBE": -25.7, "spread": 8.0}}, "at_400_C": {"easiest direction": {"r²SCAN": 0.6, "PBEsol": -0.6, "RPBE": 1.5, "spread": 2.1}, "perfect crystal": {"r²SCAN": -9.9, "PBEsol": -12.7, "RPBE": -8.3, "spread": 4.4}}}}, "structures": {"of": "Ge as an interstitial, or on a site beside an interstitial Rh atom, at the boundary, relaxed in r²SCAN", "cell_A": [[9.5016, -4.2492, 0.0], [0.0, 8.4984, 0.0], [0.0, 0.0, 26.248]], "boundary_at_z_A": 13.12, "symbols": "Rh Rh Rh Rh Rh Rh Rh Rh Rh Rh Rh Rh Rh Rh Rh Rh Rh Rh Rh Rh Rh Rh Rh Rh Rh Rh Rh Rh Rh Rh Rh Rh Rh Rh Rh Rh Rh Rh Rh Rh Rh Rh Rh Rh Rh Rh Rh Rh Rh Rh Rh Rh Rh Rh Rh Rh Rh Rh Rh Rh Rh Rh Rh Rh Rh Rh Rh Rh Rh Rh Rh Rh Rh Rh Rh Rh Rh Rh Rh Rh Rh Rh Rh Rh Rh Rh Rh Rh Rh Rh Rh Rh Rh Rh Rh Rh Rh Rh Rh Rh Rh Rh Rh Rh Rh Rh Rh Rh Rh Rh Rh Rh Rh Rh Rh Rh Rh Rh Rh Rh Rh Rh Rh Rh Rh Rh Rh Rh Rh Rh Rh Rh Rh Rh Rh Rh Rh Rh Rh Rh Rh Rh Rh Rh Rh Rh Rh Rh Rh Rh Ge", "lowest_form_A": [[0.95, 2.61, 1.15], [2.85, 0.88, 1.79], [2.85, 0.83, 24.38], [0.95, 2.54, 25.02], [0.95, 0.02, 26.21], [4.75, 2.61, 1.15], [6.65, 0.88, 1.79], [6.65, 0.83, 24.38], [4.75, 2.54, 25.02], [4.75, 0.02, 26.21], [2.85, 6.86, 1.15], [4.75, 5.13, 1.79], [4.75, 5.08, 24.38], [2.85, 6.79, 25.02], [2.85, 4.27, 26.21], [8.55, 2.61, 1.15], [10.45, 0.88, 1.79], [10.45, 0.83, 24.38], [8.55, 2.54, 25.02], [8.55, 0.02, 26.21], [6.65, 6.86, 1.15], [8.55, 5.13, 1.79], [8.55, 5.08, 24.38], [6.65, 6.79, 25.02], [6.65, 4.27, 26.21], [-0.95, 3.43, 2.68], [0.95, 1.71, 3.56], [2.85, 0.02, 4.36], [-0.95, 2.57, 5.22], [0.95, 0.88, 6.07], [0.95, 3.43, 6.89], [2.85, 1.74, 7.76], [0.95, 0.05, 8.56], [0.95, 2.59, 9.44], [2.86, 0.88, 10.3], [-0.96, 3.4, 11.22], [0.95, 1.7, 11.89], [0.95, 4.14, 13.1], [0.95, 1.64, 14.28], [-0.96, 3.35, 14.94], [2.86, 0.83, 15.86], [0.95, 2.53, 16.73], [-0.95, 4.22, 17.53], [2.85, 1.68, 18.41], [0.95, 3.37, 19.27], [0.95, 0.82, 20.09], [-0.95, 2.51, 20.94], [0.95, 4.21, 21.8], [0.95, 1.65, 22.6], [-0.95, 3.38, 23.49], [2.85, 3.43, 2.68], [4.75, 1.71, 3.56], [6.65, 0.02, 4.36], [2.85, 2.57, 5.22], [4.75, 0.87, 6.1], [4.75, 3.43, 6.89], [6.65, 1.73, 7.76], [4.74, 0.03, 8.62], [4.75, 2.59, 9.43], [6.62, 0.85, 10.28], [2.86, 3.4, 11.22], [4.76, 1.69, 11.89], [4.76, 4.22, 13.09], [4.76, 1.63, 14.28], [2.86, 3.35, 14.95], [6.62, 0.8, 15.88], [4.75, 2.53, 16.73], [2.85, 4.22, 17.53], [6.65, 1.67, 18.4], [4.75, 3.37, 19.27], [4.75, 0.81, 20.07], [2.85, 2.51, 20.94], [4.75, 4.21, 21.8], [4.75, 1.65, 22.6], [2.85, 3.38, 23.49], [0.95, 7.68, 2.68], [2.85, 5.96, 3.57], [4.75, 4.27, 4.36], [0.95, 6.82, 5.22], [2.85, 5.12, 6.1], [2.85, 7.68, 6.88], [4.76, 5.98, 7.76], [2.85, 4.28, 8.64], [2.86, 6.84, 9.41], [4.78, 5.1, 10.28], [0.95, 7.73, 11.04], [2.97, 5.92, 11.86], [2.9, 8.5, 13.08], [2.94, 5.86, 14.32], [0.95, 7.67, 15.13], [4.78, 5.05, 15.88], [2.86, 6.78, 16.76], [0.95, 8.49, 17.61], [4.75, 5.92, 18.4], [2.85, 7.62, 19.29], [2.85, 5.06, 20.06], [0.95, 6.76, 20.94], [2.85, 8.46, 21.81], [2.85, 5.9, 22.6], [0.95, 7.62, 23.49], [6.65, 3.43, 2.68], [8.55, 1.71, 3.57], [10.45, 0.02, 4.36], [6.65, 2.57, 5.23], [8.55, 0.87, 6.1], [8.55, 3.43, 6.88], [10.45, 1.73, 7.77], [8.55, 0.03, 8.64], [8.54, 2.59, 9.41], [10.45, 0.86, 10.32], [6.63, 3.42, 11.21], [8.44, 1.67, 11.86], [8.5, 4.25, 13.08], [8.46, 1.61, 14.32], [6.64, 3.36, 14.95], [10.45, 0.8, 15.85], [8.54, 2.54, 16.76], [6.66, 4.22, 17.55], [10.45, 1.67, 18.4], [8.55, 3.38, 19.29], [8.55, 0.81, 20.06], [6.65, 2.51, 20.94], [8.55, 4.21, 21.81], [8.55, 1.65, 22.6], [6.65, 3.38, 23.49], [4.75, 7.68, 2.68], [6.65, 5.96, 3.56], [8.55, 4.27, 4.36], [4.75, 6.82, 5.23], [6.66, 5.12, 6.1], [6.65, 7.68, 6.89], [8.55, 5.99, 7.76], [6.66, 4.28, 8.62], [6.66, 6.84, 9.43], [8.54, 5.13, 10.3], [4.77, 7.67, 11.21], [6.65, 5.94, 11.89], [6.65, 8.47, 13.09], [6.65, 5.88, 14.28], [4.77, 7.61, 14.95], [8.54, 5.08, 15.86], [6.65, 6.78, 16.73], [4.74, 8.47, 17.55], [8.55, 5.93, 18.41], [6.65, 7.62, 19.27], [6.66, 5.06, 20.07], [4.75, 6.76, 20.94], [6.65, 8.46, 21.8], [6.65, 5.9, 22.6], [4.75, 7.62, 23.49], [0.95, -1.88, 13.07]], "top_of_the_easiest_route_A": [[0.95, 2.61, 1.15], [2.85, 0.88, 1.79], [2.85, 0.83, 24.38], [0.95, 2.54, 25.02], [0.95, 0.02, 26.21], [4.75, 2.61, 1.15], [6.65, 0.88, 1.79], [6.65, 0.83, 24.38], [4.75, 2.54, 25.02], [4.75, 0.02, 26.21], [2.85, 6.86, 1.15], [4.75, 5.13, 1.79], [4.75, 5.08, 24.38], [2.85, 6.79, 25.02], [2.85, 4.27, 26.21], [8.55, 2.61, 1.15], [10.45, 0.88, 1.79], [10.45, 0.83, 24.38], [8.55, 2.54, 25.02], [8.55, 0.02, 26.21], [6.65, 6.86, 1.15], [8.55, 5.13, 1.79], [8.55, 5.08, 24.38], [6.65, 6.79, 25.02], [6.65, 4.27, 26.21], [-0.95, 3.41, 2.68], [0.95, 1.67, 3.56], [2.85, -0.02, 4.36], [-0.96, 2.52, 5.22], [0.95, 0.81, 6.1], [0.95, 3.37, 6.86], [2.85, 1.64, 7.75], [0.95, -0.07, 8.64], [0.95, 2.52, 9.38], [2.9, 0.72, 10.29], [-0.98, 3.3, 11.24], [0.95, 4.42, 13.14], [-0.34, 1.96, 13.45], [-1.03, 3.58, 15.09], [2.84, 0.92, 15.84], [0.95, 2.64, 16.67], [-0.94, 4.33, 17.57], [2.84, 1.76, 18.38], [0.95, 3.45, 19.26], [0.95, 0.88, 20.04], [-0.95, 2.56, 20.93], [0.95, 4.25, 21.79], [0.95, 1.68, 22.59], [-0.95, 3.39, 23.48], [2.85, 3.41, 2.68], [4.75, 1.68, 3.56], [6.65, -0.02, 4.36], [2.85, 2.52, 5.22], [4.75, 0.8, 6.09], [4.74, 3.36, 6.89], [6.65, 1.65, 7.76], [4.77, -0.08, 8.59], [4.74, 2.48, 9.43], [6.64, 0.76, 10.3], [2.87, 3.29, 11.25], [4.76, 1.56, 11.89], [4.77, 4.23, 13.06], [4.79, 1.77, 14.28], [2.93, 3.57, 15.09], [6.63, 0.93, 15.88], [4.76, 2.64, 16.76], [2.84, 4.33, 17.57], [6.66, 1.77, 18.41], [4.75, 3.45, 19.28], [4.75, 0.88, 20.06], [2.85, 2.56, 20.93], [4.75, 4.25, 21.8], [4.75, 1.68, 22.6], [2.85, 3.39, 23.48], [0.95, 7.66, 2.68], [2.85, 5.93, 3.56], [4.75, 4.23, 4.36], [0.95, 6.76, 5.23], [2.85, 5.06, 6.09], [2.85, 7.61, 6.9], [4.75, 5.9, 7.76], [2.85, 4.18, 8.63], [2.85, 6.73, 9.44], [4.76, 5.01, 10.3], [0.95, 7.5, 11.23], [2.87, 5.8, 11.86], [3.04, 8.19, 12.97], [2.87, 6.0, 14.28], [0.95, 7.78, 14.88], [4.77, 5.18, 15.89], [2.84, 6.9, 16.72], [0.95, 8.58, 17.48], [4.74, 6.02, 18.41], [2.84, 7.7, 19.27], [2.85, 5.13, 20.08], [0.95, 6.82, 20.94], [2.85, 8.5, 21.8], [2.85, 5.93, 22.6], [0.95, 7.65, 23.49], [6.65, 3.41, 2.68], [8.55, 1.68, 3.56], [10.45, -0.02, 4.36], [6.65, 2.52, 5.23], [8.55, 0.81, 6.09], [8.55, 3.36, 6.9], [10.45, 1.64, 7.78], [8.54, -0.07, 8.63], [8.55, 2.48, 9.43], [10.45, 0.74, 10.33], [6.61, 3.29, 11.18], [8.52, 1.55, 11.86], [8.35, 3.94, 12.97], [8.53, 1.75, 14.28], [6.64, 3.46, 14.96], [10.45, 0.93, 15.84], [8.56, 2.65, 16.72], [6.66, 4.32, 17.54], [10.45, 1.77, 18.4], [8.56, 3.45, 19.27], [8.55, 0.88, 20.08], [6.65, 2.56, 20.94], [8.55, 4.26, 21.8], [8.55, 1.68, 22.6], [6.65, 3.4, 23.49], [4.75, 7.66, 2.68], [6.65, 5.93, 3.56], [8.55, 4.23, 4.36], [4.75, 6.76, 5.23], [6.65, 5.06, 6.09], [6.65, 7.61, 6.89], [8.55, 5.9, 7.75], [6.63, 4.17, 8.59], [6.66, 6.73, 9.43], [8.49, 4.97, 10.29], [4.79, 7.54, 11.17], [6.64, 5.81, 11.89], [6.63, 8.48, 13.06], [6.6, 6.02, 14.29], [4.76, 7.71, 14.96], [8.56, 5.17, 15.83], [6.64, 6.89, 16.76], [4.74, 8.57, 17.54], [8.56, 6.0, 18.38], [6.65, 7.7, 19.28], [6.65, 5.13, 20.06], [4.75, 6.82, 20.94], [6.65, 8.5, 21.8], [6.65, 5.93, 22.6], [4.75, 7.65, 23.49], [2.2, 1.95, 13.47], [0.95, 1.44, 11.52]]}, "run_times": ["search for forms and paths on the learned potential PET-MAD, 23 runs (107 to 151 atoms): 1 to 763 s each on 8 vCPUs (AMD EPYC, AMD EPYC 9755, Intel Xeon).", "search for forms and paths on the learned potential PET-MAD, 5 runs (149 to 151 atoms): 28 to 2,678 s each on 16 vCPUs (AMD EPYC, AMD EPYC 9755).", "force constants on the learned potential PET-MAD, from which DFT's optimiser starts, 18 runs (149 to 151 atoms): 53 to 350 s each on 8 vCPUs (AMD EPYC, AMD EPYC 9755, Intel Xeon).", "r²SCAN relaxations of forms, paths and saddles in the DFT code, 23 runs (149 to 151 atoms): 9 to 152 s each on one H100.", "r²SCAN single point, with a search for lower electronic states, in the DFT code, 24 runs (107 to 151 atoms): 34 to 71 s each on one H100.", "PBEsol stresses of the perfect crystal, for its lattice, in the DFT code (1 atoms): 6 s on 16 vCPUs (AMD EPYC).", "PBEsol single point, with a search for lower electronic states, in the DFT code, 9 runs (149 to 151 atoms): 26 to 39 s each on one H100.", "RPBE stresses of the perfect crystal, for its lattice, in the DFT code (1 atoms): 5 s on 16 vCPUs (AMD EPYC).", "RPBE single point, with a search for lower electronic states, in the DFT code, 9 runs (149 to 151 atoms): 27 to 64 s each on one H100.", "r²SCAN single point, with a search for lower electronic states, in the DFT code, 2 runs (108 to 150 atoms): 39 to 61 s each on one H200.", "PBEsol single point, with a search for lower electronic states, in the DFT code (150 atoms): 33 s on one H200.", "RPBE single point, with a search for lower electronic states, in the DFT code (150 atoms): 27 s on one H200.", "r²SCAN relaxations of forms, paths and saddles in the DFT code, 4 runs (107 to 108 atoms): 132 to 488 s each on 8 vCPUs (AMD EPYC, AMD EPYC 9755).", "PBEsol single point, with a search for lower electronic states, in the DFT code, 4 runs (107 to 108 atoms): 139 to 458 s each on 8 vCPUs (AMD EPYC, AMD EPYC 9755).", "RPBE single point, with a search for lower electronic states, in the DFT code, 4 runs (107 to 108 atoms): 259 to 526 s each on 8 vCPUs (AMD EPYC, AMD EPYC 9755)."]}